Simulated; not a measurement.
{"title": "Ordered monolayers of R–SH (R = octyl) on bare monoclinic HfO₂(001)", "method": "Plane-wave PAW DFT in VASP 6.6.1, at 0 K with no vibrations. rev-vdW-DF2 relaxed the structures, and r²SCAN+rVV10, optB88-vdW and BEEF-vdW are single points on those. The three vdW-DFs use VASP's recommended PAW datasets at 500 eV, and r²SCAN+rVV10 harder ones at 600 eV. The single points have real-space projectors, a dipole correction and on a metal a finer mesh of k-points than the relaxations. Smearing is Gaussian, of 0.15 eV on a metal and otherwise 0.03, and energies are extrapolated to none. At each density, rigid molecules with extended chains were packed from random starts, the learned potential PET-MAD-S with D3 relaxed and varied the best of those, and DFT relaxed the lowest few. The free molecule is the lowest of up to four conformers, with its chain extended. A second search on the potential began from the lowest arrangements of the heads and their protons that it had found with ethyl tails.", "known_errors": "This kind of calculation missed our marks against measured monolayers, each of which was compared at its measured density, or else at the one with the lowest energy per molecule. For 33 layers the change of work function was off by 0.5 to 0.6 eV (69 to 87%, by the functional), mostly too negative, which is about as poor as guessing one value. Only 8 of those were measured from a clean face, and there rev-vdW-DF2 was off by 0.4 eV (56%). The tilts of 22 were off by 23° (109%), mostly too large. The thicknesses of 13 were off by 18%, and the densities of 18 by 19%, both mostly too small. The energies are unchecked. A second, harder search of 55 random layers found a packing over 0.1 eV lower for 3 of them, by up to 0.3 eV (16%). It moved their changes of work function, which depend strongly on the packing, by about 0.14 eV (12%) on average, and by up to 1.6 eV. Finer k-points moved 16 layers' energies by at most 0.02 eV (0.3% on average). The layer is a perfect crystal with at most three molecules in its cell, on a flat face. So small a cell can space the heads unevenly, which overstates a layer's crowding. A real layer has disordered chains, domains and pinholes, and may rebuild the face, as thiolates do on Cu, Ag and Au by binding adatoms. The search started from the stated form of the head, with acidic protons free to move, so another form may be lower. No barrier to forming the layer, or to its falling apart, was calculated. The energies leave out the entropy that a gas loses on binding, and any solvent, so they don't by themselves say which density forms. ", "face": {"name": "bare monoclinic HfO₂(001)", "made": "The slab was cut from the bulk crystal, with 4 trilayers, of which the lowest is held. Its back is bare and relaxed. It keeps the lattice constants of r²SCAN+rVV10, and was relaxed again in each layer's own cell.", "reference": "In some cells the clean face takes another form, which in rev-vdW-DF2 lowers its energy by 0.26 eV per nm², and changes its work function by +0.32 eV. The energies and changes of work function all count from that form, whose gain per area and vacuum level are from runs in one such cell."}, "molecule": {"formula": "C₈H₁₈S", "smiles": "SCCCCCCCC", "R": "octyl"}, "equation": "R–SH → RS* + H*", "notation": "* marks what is on the face, and a negative energy is downhill from the clean face and the gas. The H* is on one of the face's anions. A tilt is from the face's normal, and the thickness runs from the clean face's highest atom to each molecule's highest, both other than H, and is averaged over the cell's molecules. The change of work function is that of the vacuum level over the face, against that under the slab. It leaves out band bending.", "layers": [{"molecules_per_nm²": 3.79, "area_per_molecule_Å²": 26.4, "molecules_in_the_cell": 1, "k_points": "3×3", "energy_of_the_equation_per_molecule_eV": {"rev-vdW-DF2": -2.05, "r²SCAN+rVV10": -2.31, "optB88-vdW": -2.37, "BEEF-vdW": -1.38}, "energy_per_area_in_rev-vdW-DF2_eV_per_nm²": -7.8, "change_of_work_function_eV": {"rev-vdW-DF2": -1.55, "r²SCAN+rVV10": -1.53, "optB88-vdW": -1.54, "BEEF-vdW": -1.48}, "tilt_of_each_tail_degrees": [49], "thickness_Å": 7.9, "gauche_bonds_within_the_cell's_tails": 0, "each_molecule's_bonds_to_the_face_Å": ["S–Hf 2.60, S–Hf 2.98"], "packings_relaxed_with_the_potential": 169, "DFT's_other_packings_above_it_eV_per_molecule": [0.05, 0.08]}, {"molecules_per_nm²": 2.53, "area_per_molecule_Å²": 39.6, "molecules_in_the_cell": 2, "k_points": "2×3", "energy_of_the_equation_per_molecule_eV": {"rev-vdW-DF2": -2.04, "r²SCAN+rVV10": -2.29, "optB88-vdW": -2.36, "BEEF-vdW": -1.56}, "energy_per_area_in_rev-vdW-DF2_eV_per_nm²": -5.1, "change_of_work_function_eV": {"rev-vdW-DF2": -0.89, "r²SCAN+rVV10": -0.86, "optB88-vdW": -0.88, "BEEF-vdW": -0.82}, "tilt_of_each_tail_degrees": [72, 59], "thickness_Å": 5.8, "gauche_bonds_within_the_cell's_tails": 0, "each_molecule's_bonds_to_the_face_Å": ["S–Hf 2.51", "S–Hf 2.47"], "packings_relaxed_with_the_potential": 395, "DFT's_other_packings_above_it_eV_per_molecule": [0.02, 0.03], "notes_on_the_results": {"doubts": ["One of the face's O has moved by 2.0 Å under the layer, and the values include that change of the face."]}}], "between_the_densities": {"molecules_per_nm²_with_the_lowest_energy_per_molecule": {"rev-vdW-DF2": 3.79, "r²SCAN+rVV10": 3.79, "optB88-vdW": 3.79, "BEEF-vdW": 2.53}, "one_density_is_within_0.05_eV_of_the_lowest_in_every_method": true, "energy_of_each_added_molecule_eV": {"from 2.53 to 3.79 per nm²": {"rev-vdW-DF2": -2.1, "r²SCAN+rVV10": -2.3, "optB88-vdW": -2.4, "BEEF-vdW": -1.0}}, "note": "An added molecule's energy is a small difference between two layers, which magnifies their errors several times."}, "structure_of_one_layer": {"molecules_per_nm²": 3.79, "cell_Å": [[5.089, 0.0, 0.0], [0.0, 5.184, 0.0], [0.0, 0.0, 42.0]], "atoms_Å": ["O 4.04 3.69 1.00 held", "O 1.29 1.03 1.26 held", "Hf 2.81 4.95 1.89 held", "Hf 0.11 2.40 2.10 held", "O 1.55 3.67 2.67 held", "O 3.63 1.30 3.00 held", "O 3.94 3.97 3.57", "O 0.85 1.62 4.02", "Hf 2.48 2.81 4.46", "Hf 4.75 0.22 4.83", "O 1.27 4.22 5.25", "O 3.17 1.29 5.75", "O 3.62 3.82 6.15", "O 0.40 0.91 6.73", "Hf 2.08 4.96 7.08", "Hf 4.30 2.36 7.50", "O 0.90 3.50 7.84", "O 2.77 1.25 8.40", "O 3.22 3.91 8.77", "O -0.03 1.73 9.43", "Hf 1.61 2.89 9.76", "Hf 3.95 0.15 10.04", "O 0.53 4.36 10.43", "O 2.46 1.37 10.94", "S 3.04 4.04 12.10", "C 4.40 2.97 12.71", "C 4.03 2.13 13.94", "C 5.23 1.31 14.40", "C 4.94 0.38 15.57", "C 6.19 -0.37 16.03", "C 5.94 -1.33 17.20", "C 7.22 -2.02 17.68", "C 6.98 -2.98 18.85", "H 5.26 3.61 12.93", "H 4.71 2.30 11.89", "H 3.19 1.45 13.72", "H 3.68 2.79 14.75", "H 6.06 2.00 14.66", "H 5.60 0.70 13.54", "H 4.15 -0.34 15.28", "H 4.53 0.96 16.42", "H 6.61 -0.93 15.18", "H 6.96 0.36 16.33", "H 5.49 -0.78 18.04", "H 5.20 -2.10 16.90", "H 7.96 -1.25 17.97", "H 7.67 -2.58 16.83", "H 6.25 -3.76 18.59", "H 7.92 -3.48 19.15", "H 6.59 -2.44 19.73", "H 2.33 1.29 11.91"]}, "run_times": ["rev-vdW-DF2 relaxation of a molecule in VASP, with the learned potential PET-MAD-S choosing the steps, 2 runs (27 atoms): 268 to 273 s each on 32 vCPUs (AMD EPYC).", "single points of a molecule in VASP, in rev-vdW-DF2, optB88-vdW, BEEF-vdW (27 atoms): 271 s on 32 vCPUs (AMD EPYC).", "single points of a molecule in VASP, in r²SCAN+rVV10 (27 atoms): 659 s on 32 vCPUs (AMD EPYC).", "search over packings with the learned potential PET-MAD-S and D3, 6 runs (33 to 51 atoms): 91 to 224 s each on 16 vCPUs (AMD EPYC, Intel Xeon).", "rev-vdW-DF2 relaxation in VASP, with the learned potential PET-MAD-S choosing the steps, 8 runs (51 to 126 atoms): 217 to 1,601 s each on 32 vCPUs (AMD EPYC).", "rev-vdW-DF2 relaxation in VASP, with the learned potential PET-MAD-S choosing the steps, 2 runs (24 atoms): 194 to 276 s each on 16 vCPUs (AMD EPYC, Intel Xeon).", "single points in VASP, in rev-vdW-DF2, optB88-vdW, BEEF-vdW, 3 runs (51 to 126 atoms): 222 to 1,138 s each on 32 vCPUs (AMD EPYC, Intel Xeon).", "single points in VASP, in r²SCAN+rVV10, 4 runs (24 to 126 atoms): 206 to 1,399 s each on 32 vCPUs (AMD EPYC, Intel Xeon).", "single points in VASP, in rev-vdW-DF2, with spin, 2 runs (51 to 126 atoms): 209 to 882 s each on 32 vCPUs (AMD EPYC, Intel Xeon).", "single points in VASP, in rev-vdW-DF2, optB88-vdW, BEEF-vdW (24 atoms): 453 s on 16 vCPUs (AMD EPYC).", "search over packings with the learned potential PET-MAD-S and D3, 6 runs (90 to 126 atoms): 448 to 1,110 s each on 32 vCPUs (AMD EPYC, Intel Xeon)."]}